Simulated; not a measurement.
{"material": "Cmcm Al₂TiO₅(010) on C2/m MgMoO₄(010)", "family": "junctions of semiconductors and insulators", "design": {"substrate": "MgMoO4", "film": "Al2TiO5", "fit": 1}, "method": "One abrupt interface between two stoichiometric slabs in vacuum, at 0 K, with the film strained to the substrate. Indices are on the axes of each space group's standard setting. Each crystal was relaxed beforehand in r²SCAN+rVV10 in VASP. The learned potential PET-MAD ranked its faces and endings, and with D3 chose the arrangement, and but for magnetic metals and some other magnets set the film's thinning and inner displacements and each slab's far face, which DFT holds as they are. r²SCAN+rVV10 in our DFT code (PAW, 480 eV, dipole correction) relaxed up to 6 Å on each side of the interface, and the same atoms of each slab alone, for up to three pairs of endings. The values are those of the pair with the highest work of separation less the cost of its two cuts, which is the potential's less what the bare slabs gain in DFT. Band edges are those of the unstrained bulk crystals in HSE06, plus any spin–orbit shift from r²SCAN in VASP, lined up by the atoms' potentials in each slab's middle, and followed to the interface along any field there.", "check_against_measurements": {"summary": "The valence offsets were compared with published measurements on 103 pairs, whatever face was measured, and the conduction offsets on 40, many of them derived from measured gaps. They were 0.91 and 0.93 eV off (root mean square). Half of the valence offsets were within 0.38 eV, but 19 missed by over 1 eV, and the worst by 3.9 eV. Sorted afterwards, those with a face that is said to be made neutral by a partly filled plane, or with a warning of a field, did no better than predicting no change, and those with a gap of over 6 eV were about 1.2 eV off. The work and the dipole are unchecked. About a fifth of the library was added after this comparison: most of its magnets, ordered alloys and semimetals, every crystal of over 24 atoms, and those with Pr, Nd or a noble gas.", "properties": {"valence offset": {"bar": "missed, with a mean error in a change of 0.92 eV, against a bar of 0.35 and 1.76 for predicting no change", "least_change_taken_as_resolved": "0.95 eV"}, "conduction offset": {"bar": "missed, with a mean error in a change of 0.70 eV, against a bar of 0.35 and 1.42 for predicting no change", "least_change_taken_as_resolved": "0.95 eV"}}}, "known_limit": "Our DFT code often warns that a k-mesh, which is shifted off Γ, lacks the crystal's symmetry. For 107 bulk crystals with that warning, the HSE06 gaps were within 0.1 eV of VASP's. Its effect on the slabs is untested.", "warnings": ["Nothing tests how far the two crystals would react in time, or whether this interface could be grown. Other faces, endings or oxygen contents can give very different values."], "caution": "Some of these results are doubtful; see the notes after them.", "substrate": {"formula": "MgMoO4", "space_group": "C2/m", "lattice_lengths_A": [10.24, 9.211, 7.018], "face": "(010)", "cells_in_the_ending": 1, "outer_planes_before_relaxing": "MgO₂, Mo at 0.9 Å, O₄ at 1.8 Å (the cut goes through a plane of MgO₆, and leaves it partly filled, with MgO₂)", "on_the_relaxed_bare_face": "each element's outermost atom lies at a depth of 0.0 Å for O, 0.5 Å for Mg and 0.9 Å for Mo", "hse06_gap_eV": 5.12, "r2scan_rvv10_gap_without_spin_orbit_coupling_eV": 4.03, "spin_orbit_coupling_included": true, "bare_ionisation_energy_eV": 7.98, "bare_electron_affinity_eV": 2.87}, "film": {"formula": "Al2TiO5", "space_group": "Cmcm", "lattice_lengths_A": [3.59, 9.327, 9.641], "face": "(010)", "cells_in_the_ending": 1, "outer_planes_before_relaxing": "O₂, Al₂ at 0.9 Å, TiO₂ at 1.3 Å, O₂ at 1.9 Å", "on_the_relaxed_bare_face": "each element's outermost atom lies at a depth of 0.0 Å for O, 1.0 Å for Al and 1.0 Å for Ti", "note": "The lattice lengths are the unstrained crystal's, and the bare levels the strained film's.", "hse06_gap_eV": 4.72, "r2scan_rvv10_gap_without_spin_orbit_coupling_eV": 3.43, "spin_orbit_coupling_included": false, "bare_ionisation_energy_eV": 9.08, "bare_electron_affinity_eV": 4.36}, "fit": "2 cells of Al₂TiO₅(010) on 1 of MgMoO₄(010), with [100] along [001], in 68.6 Å² and 224 atoms; the film is strained by +2.5% and −3.4% in the plane and +0.7% along its normal", "values": {"valence_offset_eV": -0.5, "conduction_offset_eV": -0.89, "work_of_separation_J_per_m2": 0.8, "shortest_distance_across_A": 1.98, "interface_dipole_eV": 0.6, "alignment": "staggered (type II), with the lower conduction edge in Al₂TiO₅ and the higher valence edge in MgMoO₄"}, "standard_errors": {}, "definitions": {"valence_offset_eV": "The film's valence edge less the substrate's.", "conduction_offset_eV": "The film's conduction edge less the substrate's.", "work_of_separation_J_per_m2": "The energy to part the interface into two relaxed slabs, with the film still strained.", "shortest_distance_across_A": "The shortest distance between an atom of the substrate and one of the film.", "interface_dipole_eV": "How far joining raises the film's levels against the substrate's, from where a common vacuum level puts them."}, "search": ["the learned potential PET-MAD, with D3's dispersion, relaxed 32 placings, and has a work of separation of 0.84 J/m² for this one", "MgMoO₄ ends, before relaxing and in one cell of its face, in MgO₂, Mo at 0.9 Å, O₄ at 1.8 Å (the cut goes through a plane of MgO₆, and leaves it partly filled, with MgO₂)", "Al₂TiO₅ ends, before relaxing and in one cell of its face, in O₂, Al₂ at 0.9 Å, TiO₂ at 1.3 Å, O₂ at 1.9 Å"], "other_endings": [], "bonding": "shortest distance across 1.98 Å (Al–O, the film's atom first); contacts within 1.17 times their covalent radii and 0.7 Å of both atoms' shortest: Al–O 2.9 per nm² at 1.98 Å, O–Mg 2.9 per nm² at 2.15 Å", "structure": {"cell_A": [[7.018, 0.0, 0.0], [-3.059, 9.773, 0.0], [0.0, 0.0, 51.84]], "symbols": "O O Mg Mo O O O O Mg Mg Mo Mo O O O O O O O O O O Mg Mo Mo Mg O O O O O O Mg Mg Mo Mo O O O O O O O O O O Mg Mo Mo Mg O O O O O O Mg Mg Mo Mo O O O O O O O O O O Mg Mo Mo Mg O O O O O O Mg Mg Mo Mo O O O O O O O O Mo Mg O O O O Al Al Ti O O O O O O Ti Al Al O O O O Al Al Ti O O O O O O Ti Al Al O O O O Al Al Ti O O O O O O Ti Al Al O O O O Al Al Ti O O O O O O Ti Al Al O O O O Al Al Ti O O O O O O Ti Al Al O O O O Al Al Ti O O O O O O Ti Al Al O O O O Al Al Ti O O O O O O Ti Al Al O O O O Al Al Ti O O O O O O Ti Al Al O O", "substrate_atoms": 96, "positions_from_the_learned_potential_A": [[2.0, 9.72, 6.58], [1.97, 0.05, 6.58], [-3.06, 9.77, 7.12], [3.51, 0.0, 7.49], [4.07, 8.33, 8.41], [-0.11, 1.43, 8.41], [0.39, 8.32, 8.48], [3.57, 1.46, 8.48], [3.59, 2.84, 9.95], [0.37, 6.93, 9.95], [0.01, 2.34, 9.9], [3.95, 7.43, 9.9], [5.6, 3.45, 9.97], [-1.64, 6.33, 9.97], [1.59, 3.13, 9.9], [2.38, 6.63, 9.91], [3.88, 1.37, 11.22], [0.07, 8.39, 11.23], [3.5, 4.46, 11.27], [0.46, 5.31, 11.26], [-0.09, 1.33, 11.3], [4.05, 8.45, 11.3], [-1.53, 4.88, 11.48], [1.98, 4.89, 12.15], [0.45, 9.77, 12.21], [7.02, 0.0, 12.82], [5.69, 3.59, 13.04], [-1.73, 6.19, 13.04], [1.99, 0.41, 13.07], [1.97, 9.36, 13.07], [1.64, 3.49, 13.15], [2.32, 6.28, 13.15], [2.07, 7.81, 14.48], [1.88, 1.96, 14.48], [-1.56, 7.14, 14.48], [5.52, 2.64, 14.48], [4.12, 8.4, 14.48], [-0.16, 1.37, 14.48], [0.06, 7.82, 14.48], [3.9, 1.95, 14.48], [2.32, 6.28, 15.81], [1.64, 3.49, 15.81], [1.97, 9.36, 15.88], [1.99, 0.41, 15.88], [-1.75, 6.19, 15.92], [5.71, 3.58, 15.92], [0.0, 0.0, 16.12], [3.51, 0.0, 16.77], [1.98, 4.89, 16.79], [-1.53, 4.89, 17.44], [4.18, 8.46, 17.63], [-0.22, 1.31, 17.63], [0.47, 5.3, 17.68], [3.49, 4.47, 17.68], [0.11, 8.38, 17.75], [3.85, 1.4, 17.75], [3.6, 2.92, 19.08], [0.36, 6.85, 19.08], [-0.04, 2.25, 19.08], [4.0, 7.52, 19.08], [5.65, 3.52, 19.08], [-1.69, 6.26, 19.08], [1.59, 2.94, 19.08], [2.37, 6.84, 19.08], [3.81, 1.39, 20.45], [0.15, 8.38, 20.46], [3.5, 4.49, 20.44], [0.46, 5.27, 20.44], [-0.2, 1.3, 20.52], [4.16, 8.48, 20.52], [5.49, 4.89, 20.76], [1.98, 4.89, 21.32], [0.45, 9.77, 21.45], [0.0, 0.0, 22.1], [5.56, 3.55, 22.26], [-1.61, 6.22, 22.25], [1.99, 0.39, 22.35], [1.97, 9.39, 22.35], [1.65, 3.5, 22.31], [2.31, 6.29, 22.29], [2.1, 7.78, 23.6], [1.86, 1.99, 23.6], [-1.52, 7.19, 23.7], [5.48, 2.58, 23.7], [4.09, 8.33, 23.58], [-0.13, 1.45, 23.58], [0.09, 7.93, 23.73], [3.87, 1.85, 23.74], [2.33, 6.28, 24.94], [1.62, 3.48, 24.96], [-1.73, 6.22, 25.12], [5.69, 3.56, 25.13], [1.98, 4.88, 25.89], [-1.53, 4.89, 26.61], [0.48, 5.32, 26.81], [3.48, 4.46, 26.81], [3.63, 3.46, 45.26], [3.84, 6.32, 45.26], [0.38, 7.75, 44.22], [3.58, 2.03, 44.21], [0.23, 4.89, 44.23], [5.34, 1.71, 44.03], [2.13, 8.09, 44.04], [0.0, 0.01, 43.46], [-1.53, 4.89, 43.26], [3.64, 3.05, 42.68], [3.82, 6.73, 42.68], [5.26, 0.0, 42.67], [-1.44, 6.68, 42.26], [5.4, 3.09, 42.26], [5.36, 1.33, 41.42], [2.11, 8.44, 41.42], [5.39, 3.6, 40.54], [-1.43, 6.17, 40.54], [2.12, 7.86, 39.67], [5.35, 1.91, 39.67], [-1.53, 4.89, 39.26], [0.08, 1.79, 39.21], [3.88, 7.99, 39.21], [5.26, 0.0, 38.77], [0.23, 4.89, 38.49], [5.41, 3.1, 38.05], [-1.45, 6.67, 38.05], [0.0, 0.0, 38.0], [0.31, 6.8, 37.58], [0.14, 2.98, 37.58], [0.09, 1.29, 36.69], [3.87, 8.48, 36.69], [3.64, 3.6, 35.87], [3.83, 6.18, 35.87], [0.37, 7.86, 34.98], [3.59, 1.91, 34.98], [0.23, 4.89, 34.56], [5.35, 1.79, 34.51], [2.12, 7.99, 34.51], [7.02, 0.0, 34.07], [-1.53, 4.89, 33.79], [3.65, 3.1, 33.35], [3.82, 6.67, 33.35], [5.26, 0.0, 33.3], [-1.45, 6.8, 32.89], [5.41, 2.98, 32.89], [5.35, 1.29, 32.04], [2.1, 8.51, 31.98], [5.46, 3.5, 31.11], [-1.5, 6.27, 31.11], [2.11, 7.92, 30.22], [5.31, 1.7, 30.34], [5.49, 4.89, 29.94], [-0.0, 1.79, 29.78], [3.96, 7.98, 29.78], [2.18, 9.71, 29.28], [3.71, 4.66, 29.34], [5.51, 3.47, 28.18], [-1.56, 6.31, 28.18], [0.0, 0.01, 28.33], [0.31, 6.75, 28.21], [0.11, 2.77, 28.24], [0.1, 1.36, 27.2], [3.86, 8.42, 27.2], [0.12, 3.46, 45.26], [0.33, 6.32, 45.26], [3.88, 7.75, 44.22], [0.08, 2.03, 44.21], [3.73, 4.89, 44.23], [1.83, 1.71, 44.03], [-1.38, 8.09, 44.04], [3.51, 0.01, 43.46], [1.98, 4.89, 43.26], [0.13, 3.05, 42.68], [0.32, 6.73, 42.68], [1.76, 0.0, 42.67], [2.07, 6.68, 42.26], [1.89, 3.09, 42.26], [1.85, 1.33, 41.42], [-1.4, 8.44, 41.42], [1.88, 3.6, 40.54], [2.08, 6.17, 40.54], [-1.39, 7.86, 39.67], [1.84, 1.91, 39.67], [1.98, 4.89, 39.26], [3.59, 1.79, 39.21], [0.37, 7.99, 39.21], [1.75, 0.0, 38.77], [3.74, 4.89, 38.49], [1.9, 3.1, 38.05], [2.06, 6.67, 38.05], [3.51, 0.0, 38.0], [3.82, 6.8, 37.58], [3.65, 2.98, 37.58], [3.6, 1.29, 36.69], [0.36, 8.48, 36.69], [0.13, 3.6, 35.87], [0.32, 6.18, 35.87], [3.88, 7.86, 34.98], [0.08, 1.91, 34.98], [3.74, 4.89, 34.56], [1.84, 1.79, 34.51], [-1.39, 7.99, 34.51], [3.51, 0.0, 34.07], [1.98, 4.89, 33.79], [0.14, 3.1, 33.35], [0.31, 6.67, 33.35], [1.75, 0.0, 33.3], [2.06, 6.8, 32.89], [1.9, 2.98, 32.89], [1.86, 1.27, 31.98], [-1.38, 8.48, 32.04], [1.83, 3.52, 31.17], [2.13, 6.25, 31.17], [-1.35, 8.08, 30.34], [1.85, 1.85, 30.22], [1.98, 4.89, 29.99], [3.65, 1.91, 29.77], [0.31, 7.86, 29.77], [1.78, 0.07, 29.28], [0.25, 5.11, 29.34], [1.81, 3.15, 28.57], [2.15, 6.63, 28.56], [3.51, 0.0, 28.26], [3.85, 7.01, 28.24], [3.65, 3.03, 28.21], [3.61, 1.46, 27.26], [0.35, 8.32, 27.26]], "relaxed_positions_A": [[2.0, 9.72, 6.58], [1.97, 0.05, 6.58], [-3.06, 9.77, 7.12], [3.51, 0.0, 7.49], [4.07, 8.33, 8.41], [-0.11, 1.43, 8.41], [0.39, 8.32, 8.48], [3.57, 1.46, 8.48], [3.59, 2.84, 9.95], [0.37, 6.93, 9.95], [0.01, 2.34, 9.9], [3.95, 7.43, 9.9], [5.6, 3.45, 9.97], [-1.64, 6.33, 9.97], [1.59, 3.13, 9.9], [2.38, 6.63, 9.91], [3.88, 1.37, 11.22], [0.07, 8.39, 11.23], [3.5, 4.46, 11.27], [0.46, 5.31, 11.26], [-0.09, 1.33, 11.3], [4.05, 8.45, 11.3], [-1.53, 4.88, 11.48], [1.98, 4.89, 12.15], [0.45, 9.77, 12.21], [7.02, 0.0, 12.82], [5.69, 3.59, 13.04], [-1.73, 6.19, 13.04], [1.99, 0.41, 13.07], [1.97, 9.36, 13.07], [1.64, 3.49, 13.15], [2.32, 6.28, 13.15], [2.07, 7.81, 14.48], [1.88, 1.96, 14.48], [-1.56, 7.14, 14.48], [5.52, 2.64, 14.48], [4.12, 8.4, 14.48], [-0.16, 1.37, 14.48], [0.06, 7.82, 14.48], [3.9, 1.95, 14.48], [2.32, 6.28, 15.81], [1.64, 3.49, 15.81], [1.97, 9.36, 15.88], [1.99, 0.41, 15.88], [-1.75, 6.19, 15.92], [5.71, 3.58, 15.92], [0.0, 0.0, 16.12], [3.51, 0.0, 16.77], [1.98, 4.89, 16.79], [-1.53, 4.89, 17.44], [4.18, 8.46, 17.63], [-0.22, 1.31, 17.63], [0.47, 5.3, 17.68], [3.49, 4.47, 17.68], [0.11, 8.38, 17.75], [3.85, 1.4, 17.75], [3.6, 2.92, 19.08], [0.36, 6.85, 19.08], [-0.04, 2.25, 19.08], [4.0, 7.52, 19.08], [5.65, 3.52, 19.08], [-1.69, 6.26, 19.08], [1.59, 2.94, 19.08], [2.37, 6.84, 19.08], [3.81, 1.39, 20.46], [0.15, 8.38, 20.46], [3.5, 4.49, 20.45], [0.46, 5.28, 20.44], [-0.22, 1.3, 20.52], [4.18, 8.47, 20.52], [5.49, 4.89, 20.76], [1.98, 4.89, 21.31], [0.45, 9.77, 21.46], [0.0, 0.0, 22.08], [5.58, 3.56, 22.27], [-1.62, 6.22, 22.27], [1.99, 0.38, 22.35], [1.97, 9.39, 22.35], [1.65, 3.51, 22.31], [2.32, 6.28, 22.29], [2.1, 7.78, 23.59], [1.86, 2.0, 23.59], [-1.53, 7.2, 23.71], [5.49, 2.58, 23.71], [4.09, 8.33, 23.58], [-0.13, 1.44, 23.58], [0.09, 7.93, 23.73], [3.87, 1.85, 23.73], [2.33, 6.28, 24.96], [1.63, 3.48, 24.97], [-1.75, 6.23, 25.15], [5.71, 3.54, 25.15], [1.98, 4.88, 25.9], [-1.53, 4.89, 26.59], [0.49, 5.31, 26.85], [3.47, 4.47, 26.85], [3.63, 3.46, 45.28], [3.84, 6.32, 45.28], [0.38, 7.75, 44.24], [3.59, 2.03, 44.23], [0.23, 4.89, 44.25], [5.34, 1.71, 44.05], [2.13, 8.09, 44.07], [0.0, 0.01, 43.48], [-1.53, 4.89, 43.28], [3.64, 3.05, 42.7], [3.82, 6.73, 42.71], [5.26, 0.0, 42.69], [-1.44, 6.68, 42.28], [5.4, 3.09, 42.28], [5.36, 1.33, 41.44], [2.11, 8.44, 41.44], [5.39, 3.6, 40.56], [-1.43, 6.18, 40.56], [2.12, 7.86, 39.69], [5.35, 1.91, 39.69], [-1.53, 4.89, 39.28], [0.08, 1.79, 39.23], [3.88, 7.99, 39.23], [5.26, 0.0, 38.79], [0.23, 4.89, 38.51], [5.41, 3.1, 38.07], [-1.45, 6.67, 38.07], [0.0, 0.0, 38.02], [0.31, 6.8, 37.6], [0.14, 2.98, 37.6], [0.09, 1.3, 36.71], [3.87, 8.48, 36.71], [3.64, 3.6, 35.89], [3.83, 6.18, 35.89], [0.37, 7.86, 35.0], [3.59, 1.91, 35.0], [0.23, 4.89, 34.59], [5.35, 1.79, 34.53], [2.12, 7.99, 34.53], [7.02, 0.0, 34.09], [-1.53, 4.89, 33.81], [3.65, 3.1, 33.37], [3.82, 6.67, 33.37], [5.26, 0.0, 33.32], [-1.45, 6.8, 32.91], [5.41, 2.98, 32.91], [5.35, 1.29, 32.06], [2.1, 8.51, 31.99], [5.46, 3.51, 31.14], [-1.5, 6.27, 31.14], [2.11, 7.92, 30.24], [5.32, 1.71, 30.36], [5.49, 4.89, 29.96], [0.0, 1.8, 29.8], [3.96, 7.97, 29.8], [2.18, 9.71, 29.31], [3.71, 4.68, 29.37], [5.52, 3.47, 28.21], [-1.55, 6.31, 28.21], [0.0, 0.0, 28.33], [0.31, 6.74, 28.21], [0.12, 2.78, 28.25], [0.1, 1.36, 27.22], [3.86, 8.41, 27.22], [0.12, 3.46, 45.28], [0.33, 6.32, 45.28], [3.88, 7.75, 44.24], [0.08, 2.03, 44.23], [3.74, 4.89, 44.25], [1.83, 1.71, 44.05], [-1.38, 8.09, 44.07], [3.51, 0.01, 43.48], [1.98, 4.89, 43.28], [0.13, 3.05, 42.7], [0.32, 6.73, 42.71], [1.76, 0.0, 42.69], [2.07, 6.68, 42.28], [1.89, 3.09, 42.28], [1.85, 1.33, 41.44], [-1.4, 8.44, 41.44], [1.88, 3.6, 40.56], [2.08, 6.18, 40.56], [-1.39, 7.86, 39.69], [1.84, 1.91, 39.69], [1.98, 4.89, 39.28], [3.59, 1.79, 39.23], [0.37, 7.99, 39.23], [1.75, 0.0, 38.79], [3.74, 4.89, 38.51], [1.9, 3.1, 38.07], [2.06, 6.67, 38.07], [3.51, 0.0, 38.02], [3.82, 6.8, 37.6], [3.65, 2.98, 37.6], [3.6, 1.3, 36.71], [0.36, 8.48, 36.71], [0.14, 3.6, 35.89], [0.32, 6.18, 35.89], [3.88, 7.86, 35.0], [0.08, 1.91, 35.0], [3.74, 4.89, 34.59], [1.84, 1.79, 34.53], [-1.39, 7.99, 34.53], [3.51, 0.0, 34.09], [1.98, 4.89, 33.81], [0.14, 3.1, 33.37], [0.31, 6.67, 33.37], [1.76, 0.0, 33.32], [2.06, 6.8, 32.91], [1.9, 2.98, 32.91], [1.86, 1.27, 31.99], [-1.39, 8.49, 32.06], [1.83, 3.53, 31.19], [2.13, 6.25, 31.19], [-1.35, 8.07, 30.35], [1.85, 1.86, 30.24], [1.98, 4.89, 30.0], [3.65, 1.92, 29.79], [0.31, 7.85, 29.79], [1.78, 0.06, 29.31], [0.25, 5.1, 29.37], [1.81, 3.15, 28.59], [2.15, 6.63, 28.59], [3.51, 0.0, 28.27], [3.85, 7.0, 28.25], [3.65, 3.04, 28.22], [3.62, 1.46, 27.28], [0.35, 8.31, 27.28]], "largest_force_eV_per_A": 0.055}, "notes_on_the_results": {"warnings": ["MgMoO₄'s bare levels, and so the dipole, are those of its partly filled plane, and may be far from a real surface's. So may the line-up, where the crystals hardly bond."]}, "run_times": ["structure search with the learned potential PET-MAD and D3 (224 atoms): 739 s on 16 vCPUs (Intel Xeon).", "r²SCAN+rVV10 potentials and edges of a bulk crystal in our DFT code, 2 runs (16 to 24 atoms): 7 to 17 s each on 16 vCPUs (AMD EPYC, Intel Xeon).", "HSE06 band edges of a bulk crystal in our DFT code (24 atoms): 19 s on 60 vCPUs (AMD EPYC).", "HSE06 band edges of a bulk crystal in our DFT code (16 atoms): 11 s on 16 vCPUs (AMD EPYC).", "r²SCAN+rVV10 relaxation of a slab in our DFT code, 3 runs (96 to 224 atoms): 91 to 971 s each on 16 vCPUs (Intel Xeon).", "r²SCAN+rVV10 single point of a slab in our DFT code, 3 runs (96 to 224 atoms): 63 to 190 s each on 16 vCPUs (Intel Xeon)."]}